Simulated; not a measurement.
{"material": "Cmcm CrB(010) on R3m InGaZnO₄(11-20)", "family": "metals on semiconductors and insulators", "design": {"substrate": "InGaZnO4", "film": "CrB", "fit": 1}, "method": "One abrupt interface between two stoichiometric slabs in vacuum, at 0 K, with the film strained to the substrate. Indices are on the axes of each space group's standard setting. Each crystal was relaxed beforehand in r²SCAN+rVV10 in VASP. The learned potential PET-MAD ranked its faces and endings, and with D3 chose the arrangement, and but for magnetic metals and some other magnets set the film's thinning and inner displacements and each slab's far face, which DFT holds as they are. r²SCAN+rVV10 in our DFT code (PAW, 480 eV, dipole correction) relaxed up to 6 Å on each side of the interface, and the same atoms of each slab alone, for up to three pairs of endings. The values are those of the pair with the highest work of separation less the cost of its two cuts, which is the potential's less what the bare slabs gain in DFT. Band edges are those of the unstrained bulk crystals in HSE06, plus any spin–orbit shift from r²SCAN in VASP, lined up by the atoms' potentials in each slab's middle, and followed to the interface along any field there.", "check_against_measurements": {"summary": "The barriers were compared with published measurements on 249 pairs, whatever face was measured and with a pair's two barriers related by its measured gap, and were 0.45 eV off for electrons and 0.53 for holes (root mean square), with the largest misses on wide gaps. Their differences between two substrates under one metal beat predicting none, though for electrons only narrowly without the gaps of over 5 eV, but those between two metals on one substrate didn't: they were 0.44 eV off against 0.38, though 70% of those measured at 0.2 eV or more had the right sign. The works were compared with those of 62 pairs, mostly from liquid drops on ceramics or glass and then raised by 28% (the median by which the solid metals' calculated surface energies exceed their liquids' measured surface tensions), and were 0.76 J/m² too high on average, most of all on nitrides, SiC and diamond, and their differences were worse than predicting none (1.04 against 0.54 J/m²). The dipole is unchecked. Where two metals' barriers were calculated to differ by 0.65 eV or more, the measured difference was typically a third of that, so a ranking of metals is the calculation's, and may not hold in real contacts. The 25 electron barriers that were calculated at 0.6 eV or less, with 1.5 eV or more for holes, were 0.5 eV too low on average. About a fifth of the library was added after this comparison: most of its magnets, ordered alloys and semimetals, every crystal of over 24 atoms, and those with Pr, Nd or a noble gas. Eleven electron barriers with those metals, seven of them Cr's, were then 0.77 eV off, or 0.43 without Cr on BN, which was 2.2 eV too low. Three more were stopped unfinished.", "properties": {"electron barrier": {"bar": "missed, with an error in a change of substrate of 0.63 eV, against a bar of 0.40 and 1.31 for predicting no change", "least_change_taken_as_resolved": "0.65 eV"}, "hole barrier": {"bar": "missed, with an error in a change of substrate of 0.80 eV, against a bar of 0.40 and 1.71 for predicting no change", "least_change_taken_as_resolved": "0.8 eV"}}, "failed": {"a barrier's change between two metals on one substrate": "an error of 0.44 eV, against a bar of 0.40 and 0.38 for predicting no change", "work of separation": "an error in a change of 1.04 J/m², against a bar of 0.45 and 0.54 for predicting no change"}}, "known_limit": "Against measurements of liquid metals on crystals with a gap, this method's works of separation did worse than predicting no change. They are those of ideal, clean faces, and can be many times the measured ones, above all on diamond, SiC and nitrides. Our DFT code often warns that a k-mesh, which is shifted off Γ, lacks the crystal's symmetry. For 107 bulk crystals with that warning, the HSE06 gaps were within 0.1 eV of VASP's. Its effect on the slabs is untested.", "warnings": ["InGaZnO₄ is a small ordered cell, which stands for a crystal whose mixed atoms are usually disordered. Its gap and band edges may differ from a random one's by a few tenths of an eV.", "Nothing tests how far the two crystals would react in time, or whether this interface could be grown. Other faces, endings or oxygen contents can give very different values."], "caution": "Some of these results are doubtful; see the notes after them.", "substrate": {"formula": "InGaZnO4", "space_group": "R3m", "lattice_lengths_A": [3.31, 3.31, 25.721], "face": "(11-20)", "cells_in_the_ending": 1, "outer_planes_before_relaxing": "InGaZnO₄, InGaZnO₄ at 1.7 Å", "on_the_relaxed_bare_face": "each element's outermost atom lies at a depth of 0.0 Å for O, 0.3 Å for In, 0.3 Å for Ga and 0.4 Å for Zn", "hse06_gap_eV": 2.99, "r2scan_rvv10_gap_without_spin_orbit_coupling_eV": 1.71, "spin_orbit_coupling_included": true, "bare_ionisation_energy_eV": 7.15, "bare_electron_affinity_eV": 4.16}, "film": {"formula": "CrB", "space_group": "Cmcm", "lattice_lengths_A": [2.905, 7.79, 2.899], "face": "(010)", "cells_in_the_ending": 1, "outer_planes_before_relaxing": "Cr, B at 0.6 Å, B at 1.6 Å, Cr at 2.3 Å", "on_the_relaxed_bare_face": "each element's outermost atom lies at a depth of 0.0 Å for Cr and 0.4 Å for B", "note": "The lattice lengths are the unstrained crystal's, and the bare levels the strained film's.", "bare_work_function_eV": 4.34}, "fit": "12 cells of CrB(010) on 2 of InGaZnO₄(11-20), with [100] along [1-10-1], in 98.3 Å² and 298 atoms; the film is strained by +1.5% and −4.2% in the plane and +0.7% along its normal", "values": {"electron_barrier_eV": 0.07, "hole_barrier_eV": 2.92, "work_of_separation_J_per_m2": 2.29, "shortest_distance_across_A": 1.9, "interface_dipole_eV": 0.11}, "standard_errors": {"electron_barrier_eV": 0.2, "hole_barrier_eV": 0.2, "interface_dipole_eV": 0.2}, "definitions": {"electron_barrier_eV": "The substrate's conduction edge less the Fermi level.", "hole_barrier_eV": "The Fermi level less the substrate's valence edge.", "work_of_separation_J_per_m2": "The energy to part the interface into two relaxed slabs, with the film still strained.", "shortest_distance_across_A": "The shortest distance between an atom of the substrate and one of the film.", "interface_dipole_eV": "How far joining raises the film's levels against the substrate's, from where a common vacuum level puts them.", "standard_errors": "Rough allowances for tied endings, a field in a slab, charge in r²SCAN's bands or a semimetal's gap on the k-mesh. They aren't statistical, and leave out the method's own error."}, "search": ["the learned potential PET-MAD, with D3's dispersion, relaxed 32 placings of 2 pairs of endings, and has a work of separation of 2.50 J/m² for this one", "InGaZnO₄ ends, before relaxing and in one cell of its face, in InGaZnO₄, InGaZnO₄ at 1.7 Å", "CrB ends, before relaxing and in one cell of its face, in Cr, B at 0.6 Å, B at 1.6 Å, Cr at 2.3 Å"], "other_endings": ["in the same DFT with CrB ending in B, Cr at 0.6 Å, Cr at 2.3 Å, B at 2.9 Å, which ranks 0.45 J/m² behind: electron barrier 0.10 eV, hole barrier 2.89 eV, dipole +0.74 eV and work of separation 1.61 J/m², with a bare work function of 5.00 eV for CrB and B–O nearest across (its joined cell's furthest atom, of B, moved 1.47 Å; less sure, for charge in r²SCAN's own bands, a rearranged joined cell and the start of a reaction or of mixing)"], "bonding": "shortest distance across 1.90 Å (Cr–O, the film's atom first); contacts within 1.17 times their covalent radii and 0.7 Å of both atoms' shortest: Cr–O 11.2 per nm² at 1.90–2.18 Å, B–Zn 1.0 per nm² at 2.31 Å, Cr–Ga 3.1 per nm² at 2.34–2.68 Å, Cr–Zn 4.1 per nm² at 2.40–2.68 Å, Cr–In 3.1 per nm² at 2.56–2.79 Å", "structure": {"cell_A": [[1.911, 8.574, 0.0], [-11.466, 0.0, 0.0], [0.0, 0.0, 43.2]], "symbols": "Zn In Ga O O O O Zn In Ga O O O O Zn In Ga O O O O Zn In Ga O O O O Zn In Ga O O O O Zn In Ga O O O O Zn In Ga O O O O Zn In Ga O O O O Zn In Ga O O O O Zn In Ga O O O O Zn In Ga O O O O Zn In Ga O O O O Zn In Ga O O O O Zn In Ga O O O O Zn In Ga O O O O Zn In Ga O O O O Zn In Ga O O O O Zn In Ga O O O O Zn In Ga O O O O Zn In Ga O O O O Zn In Ga O O O O Zn In Ga O O O O Cr B B Cr Cr B B Cr Cr B B Cr Cr B B Cr Cr B B Cr Cr B B Cr Cr B B Cr Cr B B Cr Cr B B Cr Cr B B Cr Cr B B Cr Cr B B Cr Cr B B Cr Cr B B Cr Cr B B Cr Cr B B Cr Cr B B Cr Cr B B Cr Cr B B Cr Cr B B Cr Cr B B Cr Cr B B Cr Cr B B Cr Cr B B Cr Cr B B Cr Cr B B Cr Cr B B Cr Cr B B Cr Cr B B Cr Cr B B Cr Cr B B Cr Cr B B Cr Cr B B Cr Cr B B Cr Cr B B Cr Cr B B Cr", "substrate_atoms": 154, "positions_from_the_learned_potential_A": [[-11.1, 0.28, 7.71], [-3.8, 3.44, 7.6], [-2.1, 6.02, 7.61], [-3.95, 5.73, 7.48], [-1.9, 7.83, 7.37], [-1.84, 4.18, 7.34], [0.31, 2.14, 7.45], [-0.9, 8.57, 8.99], [-0.93, 3.05, 9.01], [0.92, 6.09, 9.09], [-0.96, 6.1, 9.15], [1.03, 8.07, 8.98], [-4.85, 4.14, 9.32], [-2.82, 2.0, 9.01], [-9.53, 8.55, 10.76], [-3.82, 2.96, 10.76], [-1.92, 6.05, 10.77], [-3.82, 6.18, 10.75], [-1.86, 8.07, 10.7], [-1.95, 4.1, 10.73], [-0.02, 1.94, 10.74], [-2.87, 0.01, 12.39], [-0.96, 3.03, 12.39], [0.96, 6.06, 12.39], [-0.96, 6.07, 12.39], [0.96, 8.02, 12.39], [-4.78, 4.11, 12.39], [-2.87, 1.97, 12.39], [-0.0, 0.01, 14.05], [-3.82, 3.03, 14.05], [-1.91, 6.06, 14.05], [-3.82, 6.07, 14.05], [-1.91, 8.02, 14.05], [-1.91, 4.11, 14.05], [0.0, 1.97, 14.05], [-2.87, 0.01, 15.7], [-0.96, 3.03, 15.7], [0.96, 6.06, 15.7], [-0.96, 6.07, 15.7], [0.96, 8.02, 15.7], [-4.78, 4.11, 15.7], [-2.87, 1.97, 15.7], [-0.0, 0.01, 17.36], [-3.82, 3.03, 17.36], [-1.91, 6.06, 17.36], [-3.82, 6.07, 17.36], [-1.91, 8.02, 17.36], [-1.91, 4.11, 17.36], [0.0, 1.97, 17.36], [-2.87, 0.01, 19.01], [-0.96, 3.03, 19.01], [0.96, 6.06, 19.01], [-0.96, 6.07, 19.01], [0.96, 8.02, 19.01], [-4.78, 4.11, 19.01], [-2.87, 1.97, 19.01], [1.88, 8.55, 20.68], [-3.79, 3.04, 20.61], [-1.9, 6.05, 20.66], [-3.81, 6.12, 20.68], [-1.9, 8.04, 20.7], [-1.88, 4.1, 20.71], [0.02, 1.95, 20.69], [-2.98, 0.06, 22.37], [-0.89, 2.95, 22.35], [0.96, 6.0, 22.33], [-0.96, 6.09, 22.32], [0.83, 8.0, 22.29], [-4.81, 4.14, 22.17], [-2.82, 2.03, 22.32], [1.13, 8.21, 24.15], [-3.63, 3.39, 23.8], [-1.85, 6.06, 23.98], [-3.74, 5.75, 23.91], [-2.0, 7.96, 24.22], [-1.57, 4.12, 24.03], [-0.6, 1.58, 24.27], [-5.37, 0.28, 7.71], [-9.53, 3.44, 7.6], [-7.84, 6.02, 7.61], [-9.68, 5.73, 7.48], [-7.63, 7.83, 7.37], [-7.58, 4.18, 7.34], [-5.42, 2.14, 7.45], [-6.64, 8.57, 8.99], [-6.66, 3.05, 9.01], [-4.81, 6.09, 9.09], [-6.7, 6.1, 9.15], [-4.71, 8.07, 8.98], [0.88, 4.14, 9.32], [-8.55, 2.0, 9.01], [-3.8, 8.55, 10.76], [-9.55, 2.96, 10.76], [-7.65, 6.05, 10.77], [-9.55, 6.18, 10.75], [-7.6, 8.07, 10.7], [-7.68, 4.1, 10.73], [-5.75, 1.94, 10.74], [-8.6, 0.01, 12.39], [-6.69, 3.03, 12.39], [-4.78, 6.06, 12.39], [-6.69, 6.07, 12.39], [-4.78, 8.02, 12.39], [-10.51, 4.11, 12.39], [-8.6, 1.97, 12.39], [-5.73, 0.01, 14.05], [-9.55, 3.03, 14.05], [-7.64, 6.06, 14.05], [-9.55, 6.07, 14.05], [-7.64, 8.02, 14.05], [-7.64, 4.11, 14.05], [-5.73, 1.97, 14.05], [-8.6, 0.01, 15.7], [-6.69, 3.03, 15.7], [-4.78, 6.06, 15.7], [-6.69, 6.07, 15.7], [-4.78, 8.02, 15.7], [-10.51, 4.11, 15.7], [-8.6, 1.97, 15.7], [-5.73, 0.01, 17.36], [-9.55, 3.03, 17.36], [-7.64, 6.06, 17.36], [-9.55, 6.07, 17.36], [-7.64, 8.02, 17.36], [-7.64, 4.11, 17.36], [-5.73, 1.97, 17.36], [-8.6, 0.01, 19.01], [-6.69, 3.03, 19.01], [-4.78, 6.06, 19.01], [-6.69, 6.07, 19.01], [-4.78, 8.02, 19.01], [-10.51, 4.11, 19.01], [-8.6, 1.97, 19.01], [-3.81, 8.54, 20.63], [-9.53, 3.06, 20.62], [-7.64, 6.04, 20.66], [-9.56, 6.04, 20.68], [-7.67, 8.02, 20.69], [-7.6, 4.11, 20.71], [-5.69, 1.93, 20.64], [-6.75, 8.54, 22.34], [-6.59, 2.93, 22.29], [-4.78, 6.07, 22.33], [-6.71, 6.17, 22.35], [-4.79, 8.03, 22.32], [-10.49, 4.03, 22.33], [-8.52, 1.93, 22.15], [-6.09, 0.26, 23.92], [-9.49, 2.77, 23.84], [-7.54, 5.69, 23.99], [-9.37, 6.17, 23.83], [-9.14, 0.5, 24.33], [-7.54, 3.75, 23.99], [-5.33, 2.04, 23.94], [-1.98, 7.82, 35.86], [-0.94, 6.03, 35.44], [-2.3, 6.39, 34.34], [-1.26, 4.6, 33.68], [-2.3, 6.39, 32.07], [-1.26, 4.6, 31.44], [-2.62, 4.96, 30.42], [-0.95, 6.04, 29.79], [-1.96, 7.83, 28.17], [-0.94, 6.03, 27.53], [-2.31, 6.31, 26.54], [-1.25, 4.55, 25.92], [-3.25, 2.1, 35.86], [-2.22, 0.31, 35.44], [-3.57, 0.67, 34.34], [-0.62, 7.46, 33.68], [-3.57, 0.67, 32.07], [-0.63, 7.46, 31.44], [-1.98, 7.82, 30.42], [-2.22, 0.32, 29.79], [-3.26, 2.11, 28.17], [-2.2, 0.33, 27.47], [-3.53, 0.79, 26.49], [-0.75, 7.49, 25.88], [-2.62, 4.96, 35.86], [-1.58, 3.17, 35.44], [-2.93, 3.53, 34.34], [-1.9, 1.75, 33.68], [-2.93, 3.53, 32.07], [-1.9, 1.74, 31.44], [-3.25, 2.1, 30.42], [-1.58, 3.17, 29.79], [-2.62, 4.93, 28.15], [-1.6, 3.16, 27.5], [-2.96, 3.48, 26.45], [-1.75, 1.74, 25.82], [-4.69, 8.53, 35.86], [-3.65, 6.74, 35.44], [-5.0, 7.1, 34.34], [-3.97, 5.32, 33.68], [-5.0, 7.1, 32.07], [-3.97, 5.32, 31.44], [-5.32, 5.67, 30.42], [-3.65, 6.75, 29.8], [-4.67, 8.54, 28.18], [-3.66, 6.74, 27.52], [-4.99, 7.17, 26.45], [-4.01, 5.35, 25.9], [-5.96, 2.81, 35.86], [-4.92, 1.03, 35.44], [-6.28, 1.39, 34.34], [-3.33, 8.18, 33.68], [-6.28, 1.39, 32.07], [-3.33, 8.17, 31.44], [-4.69, 8.53, 30.42], [-4.92, 1.03, 29.79], [-5.96, 2.8, 28.16], [-4.93, 1.03, 27.5], [-6.34, 1.32, 26.46], [-3.18, 8.14, 25.98], [-5.32, 5.67, 35.86], [-4.29, 3.89, 35.44], [-5.64, 4.24, 34.34], [-4.61, 2.46, 33.68], [-5.64, 4.24, 32.07], [-4.61, 2.46, 31.44], [-5.96, 2.82, 30.42], [-4.29, 3.88, 29.79], [-5.3, 5.67, 28.2], [-4.3, 3.87, 27.5], [-5.65, 4.26, 26.48], [-4.72, 2.43, 25.9], [-9.3, 0.67, 35.86], [-6.36, 7.46, 35.44], [-7.71, 7.82, 34.34], [-6.68, 6.03, 33.68], [-7.71, 7.82, 32.07], [-6.68, 6.03, 31.44], [-8.03, 6.39, 30.42], [-6.36, 7.46, 29.81], [-9.31, 0.67, 28.16], [-6.33, 7.5, 27.56], [-7.74, 7.78, 26.54], [-6.66, 6.05, 26.13], [-8.67, 3.53, 35.86], [-7.63, 1.74, 35.44], [-8.99, 2.1, 34.34], [-7.95, 0.32, 33.68], [-8.99, 2.1, 32.07], [-7.95, 0.31, 31.44], [-9.3, 0.67, 30.42], [-7.63, 1.74, 29.8], [-8.66, 3.51, 28.19], [-7.63, 1.73, 27.5], [-8.98, 2.12, 26.53], [-8.09, 0.3, 25.84], [-8.03, 6.39, 35.86], [-6.99, 4.6, 35.44], [-8.35, 4.96, 34.34], [-7.31, 3.17, 33.68], [-8.35, 4.96, 32.07], [-7.31, 3.17, 31.44], [-8.67, 3.53, 30.42], [-6.99, 4.6, 29.81], [-8.04, 6.41, 28.2], [-6.99, 4.58, 27.58], [-8.35, 4.96, 26.56], [-7.32, 3.23, 25.91], [-0.55, 1.39, 35.86], [-9.06, 8.17, 35.44], [1.05, 8.53, 34.34], [-9.38, 6.75, 33.68], [1.05, 8.53, 32.07], [-9.38, 6.75, 31.44], [0.73, 7.1, 30.42], [-9.07, 8.18, 29.79], [-0.55, 1.37, 28.15], [-9.08, 8.18, 27.48], [1.05, 8.47, 26.43], [-9.36, 6.66, 25.88], [0.09, 4.24, 35.86], [-10.34, 2.46, 35.44], [-0.23, 2.82, 34.34], [-10.66, 1.03, 33.68], [-0.23, 2.82, 32.07], [-10.66, 1.03, 31.44], [-0.55, 1.39, 30.42], [-10.34, 2.45, 29.8], [0.08, 4.25, 28.2], [-10.34, 2.43, 27.55], [-0.2, 2.82, 26.56], [-10.62, 1.06, 25.75], [0.73, 7.1, 35.86], [-9.7, 5.31, 35.44], [0.41, 5.67, 34.34], [-10.02, 3.89, 33.68], [0.41, 5.67, 32.07], [-10.02, 3.89, 31.44], [0.09, 4.24, 30.42], [-9.71, 5.32, 29.81], [0.73, 7.13, 28.14], [-9.71, 5.36, 27.58], [0.39, 5.69, 26.48], [-10.03, 3.91, 26.09]], "relaxed_positions_A": [[-11.1, 0.28, 7.71], [-3.8, 3.44, 7.6], [-2.1, 6.02, 7.61], [-3.95, 5.73, 7.48], [-1.9, 7.83, 7.37], [-1.84, 4.18, 7.34], [0.31, 2.14, 7.45], [-0.9, 8.57, 8.99], [-0.93, 3.05, 9.01], [0.92, 6.09, 9.09], [-0.96, 6.1, 9.15], [1.03, 8.07, 8.98], [-4.85, 4.14, 9.32], [-2.82, 2.0, 9.01], [-9.53, 8.55, 10.76], [-3.82, 2.96, 10.76], [-1.92, 6.05, 10.77], [-3.82, 6.18, 10.75], [-1.86, 8.07, 10.7], [-1.95, 4.1, 10.73], [-0.02, 1.94, 10.74], [-2.87, 0.01, 12.39], [-0.96, 3.03, 12.39], [0.96, 6.06, 12.39], [-0.96, 6.07, 12.39], [0.96, 8.02, 12.39], [-4.78, 4.11, 12.39], [-2.87, 1.97, 12.39], [0.0, 0.01, 14.05], [-3.82, 3.03, 14.05], [-1.91, 6.06, 14.05], [-3.82, 6.07, 14.05], [-1.91, 8.02, 14.05], [-1.91, 4.11, 14.05], [0.0, 1.97, 14.05], [-2.87, 0.01, 15.7], [-0.96, 3.03, 15.7], [0.96, 6.06, 15.7], [-0.96, 6.07, 15.7], [0.96, 8.02, 15.7], [-4.78, 4.11, 15.7], [-2.87, 1.97, 15.7], [0.0, 0.01, 17.36], [-3.82, 3.03, 17.36], [-1.91, 6.06, 17.36], [-3.82, 6.07, 17.36], [-1.91, 8.02, 17.36], [-1.91, 4.11, 17.36], [0.0, 1.97, 17.36], [-2.87, 0.01, 19.01], [-0.96, 3.03, 19.01], [0.96, 6.06, 19.01], [-0.96, 6.07, 19.01], [0.96, 8.02, 19.01], [-4.78, 4.11, 19.01], [-2.87, 1.97, 19.01], [1.88, 8.56, 20.69], [-3.79, 3.03, 20.62], [-1.9, 6.05, 20.67], [-3.81, 6.12, 20.66], [-1.9, 8.04, 20.69], [-1.87, 4.1, 20.7], [0.01, 1.95, 20.68], [-2.98, 0.05, 22.39], [-0.88, 2.92, 22.38], [0.95, 5.98, 22.35], [-0.95, 6.12, 22.3], [0.85, 7.98, 22.29], [-4.81, 4.14, 22.16], [-2.83, 2.02, 22.3], [1.15, 8.22, 24.16], [-3.62, 3.37, 23.81], [-1.87, 6.07, 23.96], [-3.75, 5.73, 23.89], [-2.02, 7.96, 24.22], [-1.55, 4.17, 24.0], [-0.64, 1.58, 24.26], [-5.37, 0.28, 7.71], [-9.53, 3.44, 7.6], [-7.84, 6.02, 7.61], [-9.68, 5.73, 7.48], [-7.63, 7.83, 7.37], [-7.58, 4.18, 7.34], [-5.42, 2.14, 7.45], [-6.64, 8.57, 8.99], [-6.66, 3.05, 9.01], [-4.81, 6.09, 9.09], [-6.7, 6.1, 9.15], [-4.71, 8.07, 8.98], [0.88, 4.14, 9.32], [-8.55, 2.0, 9.01], [-3.8, 8.55, 10.76], [-9.55, 2.96, 10.76], [-7.65, 6.05, 10.77], [-9.55, 6.18, 10.75], [-7.6, 8.07, 10.7], [-7.68, 4.1, 10.73], [-5.75, 1.94, 10.74], [-8.6, 0.01, 12.39], [-6.69, 3.03, 12.39], [-4.78, 6.06, 12.39], [-6.69, 6.07, 12.39], [-4.78, 8.02, 12.39], [-10.51, 4.11, 12.39], [-8.6, 1.97, 12.39], [-5.73, 0.01, 14.05], [-9.55, 3.03, 14.05], [-7.64, 6.06, 14.05], [-9.55, 6.07, 14.05], [-7.64, 8.02, 14.05], [-7.64, 4.11, 14.05], [-5.73, 1.97, 14.05], [-8.6, 0.01, 15.7], [-6.69, 3.03, 15.7], [-4.78, 6.06, 15.7], [-6.69, 6.07, 15.7], [-4.78, 8.02, 15.7], [-10.51, 4.11, 15.7], [-8.6, 1.97, 15.7], [-5.73, 0.01, 17.36], [-9.55, 3.03, 17.36], [-7.64, 6.06, 17.36], [-9.55, 6.07, 17.36], [-7.64, 8.02, 17.36], [-7.64, 4.11, 17.36], [-5.73, 1.97, 17.36], [-8.6, 0.01, 19.01], [-6.69, 3.03, 19.01], [-4.78, 6.06, 19.01], [-6.69, 6.07, 19.01], [-4.78, 8.02, 19.01], [-10.51, 4.11, 19.01], [-8.6, 1.97, 19.01], [-3.81, 8.54, 20.64], [-9.53, 3.05, 20.63], [-7.66, 6.04, 20.66], [-9.58, 6.02, 20.68], [-7.68, 8.0, 20.67], [-7.6, 4.1, 20.69], [-5.69, 1.93, 20.62], [-6.74, 8.49, 22.35], [-6.58, 2.92, 22.29], [-4.79, 6.06, 22.34], [-6.73, 6.18, 22.33], [-4.77, 8.01, 22.33], [-10.48, 4.01, 22.34], [-8.51, 1.88, 22.1], [-6.11, 0.28, 23.94], [-9.46, 2.67, 23.83], [-7.55, 5.66, 23.98], [-9.4, 6.1, 23.89], [-9.12, 0.5, 24.3], [-7.59, 3.74, 23.96], [-5.34, 2.04, 23.89], [-1.98, 7.83, 35.89], [-0.94, 6.04, 35.47], [-2.3, 6.4, 34.37], [-1.26, 4.61, 33.71], [-2.3, 6.4, 32.1], [-1.26, 4.61, 31.48], [-2.62, 4.97, 30.45], [-0.95, 6.04, 29.82], [-1.97, 7.83, 28.19], [-0.95, 6.04, 27.54], [-2.31, 6.32, 26.54], [-1.24, 4.57, 25.94], [-3.25, 2.11, 35.89], [-2.22, 0.32, 35.47], [-3.57, 0.68, 34.37], [-0.62, 7.47, 33.71], [-3.57, 0.68, 32.1], [-0.63, 7.47, 31.48], [-1.98, 7.83, 30.45], [-2.22, 0.33, 29.81], [-3.25, 2.12, 28.19], [-2.21, 0.33, 27.51], [-3.53, 0.78, 26.52], [-0.74, 7.5, 25.92], [-2.62, 4.97, 35.89], [-1.58, 3.18, 35.47], [-2.93, 3.54, 34.37], [-1.9, 1.76, 33.71], [-2.93, 3.54, 32.1], [-1.9, 1.75, 31.48], [-3.25, 2.11, 30.45], [-1.58, 3.18, 29.81], [-2.63, 4.95, 28.18], [-1.59, 3.17, 27.5], [-2.95, 3.5, 26.45], [-1.78, 1.73, 25.89], [-4.69, 8.54, 35.89], [-3.65, 6.75, 35.47], [-5.0, 7.11, 34.37], [-3.97, 5.33, 33.71], [-5.0, 7.11, 32.1], [-3.97, 5.33, 31.48], [-5.32, 5.68, 30.45], [-3.65, 6.76, 29.81], [-4.68, 8.55, 28.19], [-3.66, 6.75, 27.53], [-5.0, 7.17, 26.46], [-4.02, 5.37, 25.92], [-5.96, 2.82, 35.89], [-4.92, 1.04, 35.47], [-6.28, 1.4, 34.37], [-3.33, 8.19, 33.71], [-6.28, 1.4, 32.1], [-3.33, 8.18, 31.48], [-4.69, 8.54, 30.45], [-4.92, 1.04, 29.81], [-5.96, 2.81, 28.19], [-4.93, 1.05, 27.52], [-6.32, 1.35, 26.47], [-3.2, 8.16, 26.01], [-5.32, 5.68, 35.89], [-4.29, 3.9, 35.47], [-5.64, 4.25, 34.37], [-4.61, 2.47, 33.71], [-5.64, 4.25, 32.1], [-4.61, 2.47, 31.48], [-5.96, 2.83, 30.45], [-4.29, 3.89, 29.81], [-5.3, 5.68, 28.22], [-4.29, 3.89, 27.49], [-5.65, 4.27, 26.5], [-4.69, 2.43, 25.93], [-9.3, 0.68, 35.89], [-6.36, 7.47, 35.47], [-7.71, 7.83, 34.37], [-6.68, 6.04, 33.71], [-7.71, 7.83, 32.1], [-6.68, 6.04, 31.48], [-8.03, 6.4, 30.45], [-6.35, 7.47, 29.82], [-9.3, 0.68, 28.18], [-6.34, 7.5, 27.56], [-7.74, 7.79, 26.56], [-6.68, 6.06, 26.12], [-8.67, 3.54, 35.89], [-7.63, 1.75, 35.47], [-8.99, 2.11, 34.37], [-7.95, 0.33, 33.71], [-8.99, 2.11, 32.1], [-7.95, 0.32, 31.48], [-9.3, 0.68, 30.45], [-7.63, 1.75, 29.81], [-8.67, 3.53, 28.21], [-7.63, 1.75, 27.51], [-8.99, 2.15, 26.53], [-8.07, 0.32, 25.88], [-8.03, 6.4, 35.89], [-6.99, 4.61, 35.47], [-8.35, 4.97, 34.37], [-7.31, 3.18, 33.71], [-8.35, 4.97, 32.1], [-7.31, 3.18, 31.48], [-8.67, 3.54, 30.45], [-6.99, 4.61, 29.82], [-8.03, 6.41, 28.22], [-6.98, 4.59, 27.58], [-8.34, 4.96, 26.59], [-7.33, 3.25, 25.96], [-0.55, 1.4, 35.89], [-9.06, 8.18, 35.47], [1.05, 8.54, 34.37], [-9.38, 6.76, 33.71], [1.05, 8.54, 32.1], [-9.38, 6.75, 31.48], [0.73, 7.11, 30.45], [-9.07, 8.19, 29.82], [-0.54, 1.39, 28.17], [-9.08, 8.18, 27.52], [1.05, 8.48, 26.46], [-9.36, 6.69, 25.93], [0.09, 4.25, 35.89], [-10.34, 2.47, 35.47], [-0.23, 2.83, 34.37], [-10.66, 1.04, 33.71], [-0.23, 2.83, 32.1], [-10.66, 1.04, 31.48], [-0.55, 1.4, 30.45], [-10.34, 2.47, 29.82], [0.08, 4.26, 28.2], [-10.34, 2.46, 27.55], [-0.19, 2.84, 26.55], [-10.63, 1.05, 25.78], [0.73, 7.11, 35.89], [-9.7, 5.32, 35.47], [0.41, 5.68, 34.37], [-10.02, 3.9, 33.71], [0.41, 5.68, 32.1], [-10.02, 3.9, 31.48], [0.09, 4.25, 30.45], [-9.71, 5.33, 29.83], [0.72, 7.13, 28.18], [-9.71, 5.36, 27.57], [0.38, 5.71, 26.52], [-10.03, 3.94, 26.06]], "largest_force_eV_per_A": 0.055}, "notes_on_the_results": {"warnings": ["The Fermi level has reached r²SCAN's own conduction band, whose carriers hold it back, so the barriers are less sure. The edges are read just behind the relaxed atoms.", "The crystals have begun to react or mix, and the values include that. These atoms have lost at least half of their shortest bonds to their own crystal, and are bonded to the other: 1 O of InGaZnO₄ (from Zn to Cr)."]}, "run_times": ["structure search with the learned potential PET-MAD and D3 (298 atoms): 1,222 s on 16 vCPUs (AMD EPYC).", "r²SCAN+rVV10 potentials and edges of a bulk crystal in our DFT code (7 atoms): 7 s on 16 vCPUs (AMD EPYC).", "HSE06 band edges of a bulk crystal in our DFT code (7 atoms): 10 s on 16 vCPUs (AMD EPYC).", "r²SCAN+rVV10 relaxation of a slab in our DFT code, 5 runs (144 to 298 atoms): 145 to 1,687 s each on 16 vCPUs (AMD EPYC, Intel Xeon).", "r²SCAN+rVV10 single point of a slab in our DFT code, 2 runs (298 atoms): 516 to 550 s each on 60 vCPUs (Intel Xeon).", "r²SCAN+rVV10 single point of a slab in our DFT code, 3 runs (144 to 154 atoms): 212 to 298 s each on 16 vCPUs (Intel Xeon)."]}